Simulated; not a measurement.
{"film": "amorphous In–Ga–Zn oxide (In:Ga:Zn = 1:3:6)", "defect": "an oxygen vacancy", "series": "Oxygen vacancies in amorphous In–Ga–Zn oxide (In:Ga:Zn = 1:3:6), from site to site", "method": "Plane-wave PAW DFT in our DFT code, at the one k-point (¼, ¼, ¼) and at the film's own fixed lattice. r²SCAN found the structures, with the middle of a smooth cutoff at 330 eV in the searches and then at 540 eV. HSE06, DD-PBE0 and HISS are single points at those structures, at 510 eV. DD-PBE0 has 1/ε∞ = 0.288 of exact exchange, by the film's calculated ε∞, and HISS is a double range-separated hybrid. An even number of electrons was relaxed without spin, and then tested for a lower magnetic state in r²SCAN, but in the hybrids only at saddles with a narrow gap. \"HSE06, relaxed\" is no single point, but has each structure converged again in HSE06. At each charge DFT relaxed starting structures about the site, and for a full shell that stayed there a learned potential proposed more. The lowest form at the site was taken, which needn't be the lowest in the cell. Where hops were searched, it then settled, step by step, into any lower minimum that it reaches with its electrons kept, either over less than 0.2 eV or, if that minimum is no hop away, by a way no higher than its lowest hop. Values are for the settled form unless they say otherwise. A vacancy lies at that O site of the perfect film which is left over when all O are matched to those by the least movement, so it can move while trapped electrons stay on some of the same metals. An ionised one often settles at another site, and its main level then includes that move. Annealing, which wasn't done, would let an ionised one find lower sites and the glass close up further about it, and so raise its levels. A hop moves an O or H by over 1.5 Å to another site, or changes what an H is bonded to. It keeps any trapped electrons at every minimum and saddle on its way, and in r²SCAN has a barrier back of at least 0.15 eV. Its barrier is r²SCAN's highest saddle over the start, with no zero-point energy or correction for images. Where it has several, those within 0.1 eV of that one were tested too, and some lower ones, as where its prefactor is large. Its rate adds the waiting time over any of them that lengthens the wait by a quarter or more in some method. An untested one may still be the slowest. A rate is along that one way, and counts no time in any minimum but the start. A hop's end may fall further. A single hop may be undone, so these aren't the activation energies of diffusion. Climbing-image nudged elastic bands (NEBs) ran towards the likeliest neighbouring minima. A saddle was sought at each hump, and any that converged was relaxed down both sides, until saddles, or NEBs with no hump, joined the two ends, or a few rounds had run. The lowest hops found are given, with each sort of end in turn. Rates are from harmonic transition-state theory with quantum modes and no thermal expansion, times Skodje and Truhlar's tunnelling factor for a parabolic barrier. A prefactor is one saddle's rate divided by exp(−barrier/kT), so it includes the zero-point energy, which the barrier leaves out. Every method's rate has r²SCAN's prefactor, in which any other mode within 15 cm⁻¹ of zero counts as 15. The modes are the whole cell's, at the lower cutoff. Structures and charges are r²SCAN's. In, Ga and Zn count as bonded to O within 2.65, 2.35 and 2.5 Å, and to H within 2.45, 2.2 and 2.25. A bond to O is broken or made if it passes that by 0.15 Å on both sides. Coordinates are in Å from the O, the vacant site, the H or the middle of two H.", "film's_making": "The film is modelled by 8 cubic, periodic and stoichiometric cells of 154 atoms, with no surface and no hydrogen of their own. A learned potential cooled each from a melt, at 10 K/ps from 1,900 to 700 K, at no pressure. r²SCAN relaxed the cells to zero pressure, though a cube keeps a shear stress of about 1 GPa, and aged them: it put a vacancy (neutral, and +2) or a proton at each O, or a hydride beside each metal atom, relaxed, undid that and relaxed again, and kept any form that was over 0.04 eV lower with no O–O or metal–metal bond. A wider search can still find lower ones. A sputtered or ALD film isn't made so, and its structure may differ.", "known_errors": "At 34 sites r²SCAN's search was repeated with twice the effort and another seed. Of their 50 lowest barriers, 37 stayed within 0.05 eV. The rest moved by a median of 24%, and three several-fold, mostly as the defect began in another form. At the full cutoff and with opposite finite differences, 12 hops' r²SCAN prefactors moved by 0.08 of a decade (root mean square; 20%), but the harmonic approximation itself wasn't tested. Converged again in cells eight times as large, in r²SCAN at the lower cutoff, 61 barriers moved by 0.10 eV (root mean square; 12% of their mean), and most where the defect rearranges the film widely. Nine more had saddles whose filled level lay over r²SCAN's conduction edge or within 0.3 eV of it, and at least four of those ionised. Even with their electrons kept at the defect, the nine fell by 25% on average (17% in HSE06 at those structures), and two by over 75%. At the same structures, 31 r²SCAN barriers differed in VASP by 0.05 eV (root mean square; 6%). Against the RPA at the same structures, 36 barriers of defects with H were on average 12% lower in r²SCAN, and 7 to 8% in HSE06 and DD-PBE0, while HISS's scattered by 12%. For 24 of bare vacancies, the root mean square difference was 5% in HSE06 and DD-PBE0, 10% in r²SCAN and 14% in HISS. ", "lab_check": "We found no measured barrier or rate that is known to be this defect's, so these values are unchecked. Models of films' anneals and transistors' drift that were built on like calculations have missed their tests against measurements.", "cell": {"atoms": "In7 Ga21 Zn42 O84", "side_Å": 12.53, "film's_density_g/cm³": 5.44}, "site": "cell 3, site 127 (InZn2), an O that was chosen at random, apart from its cell's others", "charges": [{"charge": "+2", "start": {"vacant_O_site_in_the_perfect_film": {"its_metals_(and_how_many_O_each_has)": "Zn at 1.95 Å (4 O), Zn at 1.97 Å (4 O), In at 2.06 Å (5 O)", "Bader_charge_e": -1.27, "electron's_potential_energy_over_the_mean_at_O_eV": 0.35}}, "search": "12 relaxations at neighbouring places, 27 NEBs and 24 saddles", "hops": [{"hop": "the vacancy moves", "saddles_on_the_way": 1, "film's_change": {"furthest_move": "O by 1.91 Å", "move_over_0.5_Å": "2 O and 4 Zn", "bonds_broken": "4 Zn–O", "bonds_made": "1 In–O and 3 Zn–O"}, "saddle": {"its_unstable_mode_moves_most": "O", "moving_O's_metals": "Ga at 1.80 Å (4 O), Zn at 1.84 Å (4 O)", "atoms_within_3.5_Å_of_the_moving_O_xyz": "O 0.00 0.00 0.00; Ga -1.05 0.28 1.43; Zn 0.04 -0.43 -1.78; Zn 1.97 1.67 -0.53; O -0.40 -1.33 2.29; O 1.26 1.30 -2.25; O 2.26 -1.80 -0.15; In 0.63 -2.80 0.73; O -0.66 1.84 2.34; O 2.06 0.72 2.26; O -1.41 0.37 -2.81; Zn 3.10 -0.40 0.90; O -2.92 0.19 1.47; Ga 1.11 2.35 2.24; O 1.03 -1.73 -2.83", "imaginary_wavenumber_cm⁻¹": 130}, "end": {"metals_about_the_emptied_site": "GaZn2"}, "end_over_the_start_eV": {"r²SCAN": -0.6, "HSE06": -0.6, "DD-PBE0": -0.58, "HISS": -0.55, "HSE06, relaxed": -0.56}, "barrier_eV": {"r²SCAN": 0.42, "HSE06": 0.49, "DD-PBE0": 0.53, "HISS": 0.58}, "barrier's_range_across_methods": {"eV": 0.17, "percent_of_their_mean": 33}, "zero-point_change_eV": -0.03, "rates": {"100 °C": {"prefactor_THz": 140.0, "log10_of_the_rate_per_second": {"r²SCAN": 8.5, "HSE06": 7.6, "DD-PBE0": 7.1, "HISS": 6.3}, "range_in_decades": 2.3}, "250 °C": {"prefactor_THz": 140.0, "log10_of_the_rate_per_second": {"r²SCAN": 10.1, "HSE06": 9.4, "DD-PBE0": 9.1, "HISS": 8.5}, "range_in_decades": 1.6}, "400 °C": {"prefactor_THz": 130.0, "log10_of_the_rate_per_second": {"r²SCAN": 11.0, "HSE06": 10.5, "DD-PBE0": 10.2, "HISS": 9.8}, "range_in_decades": 1.3}}, "notes": ["At the saddle, a run in relaxed HSE06 failed."]}, {"hop": "the vacancy moves", "saddles_on_the_way": 4, "at_the_highest": "a rearrangement on the way", "film's_change": {"furthest_move": "O by 1.86 Å", "move_over_0.5_Å": "7 O, 5 Zn and 1 Ga", "bonds_broken": "1 Ga–O and 7 Zn–O", "bonds_made": "1 In–O and 6 Zn–O"}, "saddle": {"its_unstable_mode_moves_most": "O", "moving_O's_metals": "Ga at 1.97 Å (4 O), Zn at 2.07 Å (4 O), In at 2.13 Å (5 O)", "atoms_within_3.5_Å_of_the_moving_O_xyz": "O 0.00 0.00 0.00; Ga -0.10 1.95 0.19; Zn -2.03 -0.01 -0.40; In 1.38 -1.60 -0.31; O -1.95 1.78 0.35; Zn -1.06 -0.80 2.34; Zn 0.75 0.78 -2.48; O -2.27 -1.35 0.99; O 0.80 2.34 -1.37; O 2.88 -0.30 -1.13; O -0.14 -3.39 0.41; O 2.37 -2.14 1.38", "imaginary_wavenumber_cm⁻¹": 117}, "end": {"metals_about_the_emptied_site": "GaZn2"}, "end_over_the_start_eV": {"r²SCAN": 0.45, "HSE06": 0.43, "DD-PBE0": 0.46, "HISS": 0.56, "HSE06, relaxed": 0.48}, "barrier_eV": {"r²SCAN": 0.63, "HSE06": 0.62, "DD-PBE0": 0.66, "HISS": 0.75, "HSE06, relaxed": 0.67}, "barrier's_range_across_methods": {"eV": 0.13, "percent_of_their_mean": 19}, "zero-point_change_eV": -0.04, "rates": {"100 °C": {"prefactor_THz": 16.0, "log10_of_the_rate_per_second": {"r²SCAN": 4.7, "HSE06": 4.8, "DD-PBE0": 4.3, "HISS": 3.1, "HSE06, relaxed": 4.2}, "range_in_decades": 1.7}, "250 °C": {"prefactor_THz": 14.0, "log10_of_the_rate_per_second": {"r²SCAN": 7.0, "HSE06": 7.1, "DD-PBE0": 6.8, "HISS": 5.9, "HSE06, relaxed": 6.7}, "range_in_decades": 1.2}, "400 °C": {"prefactor_THz": 13.0, "log10_of_the_rate_per_second": {"r²SCAN": 8.4, "HSE06": 8.5, "DD-PBE0": 8.2, "HISS": 7.5, "HSE06, relaxed": 8.1}, "range_in_decades": 1.0}}}, {"hop": "the vacancy moves", "saddles_on_the_way": 2, "film's_change": {"furthest_move": "O by 2.46 Å", "move_over_0.5_Å": "3 O, 2 Ga and 5 Zn", "bonds_broken": "2 Ga–O and 4 Zn–O", "bonds_made": "1 In–O, 1 Ga–O and 4 Zn–O"}, "saddle": {"its_unstable_mode_moves_most": "Ga", "moving_O's_metals": "Zn at 1.88 Å (4 O), Ga at 1.90 Å (4 O), Zn at 1.92 Å (4 O)", "atoms_within_3.5_Å_of_the_moving_O_xyz": "O 0.00 0.00 0.00; Zn -0.88 1.38 0.94; Ga 1.72 -0.31 0.74; Zn -0.98 -1.61 -0.40; O 2.54 1.03 -0.24; Ga 0.09 0.82 -2.69; O -1.54 0.16 -2.40; O 1.31 -0.21 2.55; O -0.25 -2.69 1.32; O 0.32 -2.62 -1.51; O 2.31 -2.00 0.19; O 0.34 3.13 0.32; O -2.33 2.16 -0.12; Ga 1.77 2.62 -0.69; Zn 2.01 -1.69 -1.92; O 1.30 -0.38 -3.15; O 0.90 2.43 -2.32", "imaginary_wavenumber_cm⁻¹": 114}, "end": {"metals_about_the_emptied_site": "Ga2Zn2"}, "end_over_the_start_eV": {"r²SCAN": -0.46, "HSE06": -0.59, "DD-PBE0": -0.62, "HISS": -0.7, "HSE06, relaxed": -0.56}, "barrier_eV": {"r²SCAN": 0.73, "HSE06": 0.68, "DD-PBE0": 0.66, "HISS": 0.64, "HSE06, relaxed": 0.71}, "barrier's_range_across_methods": {"eV": 0.1, "percent_of_their_mean": 14}, "zero-point_change_eV": 0.02, "rates": {"100 °C": {"prefactor_THz": 1.3, "log10_of_the_rate_per_second": {"r²SCAN": 2.2, "HSE06": 3.0, "DD-PBE0": 3.2, "HISS": 3.5, "HSE06, relaxed": 2.5}, "range_in_decades": 1.3}, "250 °C": {"prefactor_THz": 1.5, "log10_of_the_rate_per_second": {"r²SCAN": 5.1, "HSE06": 5.7, "DD-PBE0": 5.9, "HISS": 6.1, "HSE06, relaxed": 5.3}, "range_in_decades": 0.9}, "400 °C": {"prefactor_THz": 1.7, "log10_of_the_rate_per_second": {"r²SCAN": 6.7, "HSE06": 7.2, "DD-PBE0": 7.3, "HISS": 7.5, "HSE06, relaxed": 6.9}, "range_in_decades": 0.7}}}]}, {"charge": "0", "start": {"vacant_O_site_in_the_perfect_film": {"its_metals_(and_how_many_O_each_has)": "Zn at 1.95 Å (4 O), Zn at 1.97 Å (4 O), In at 2.06 Å (5 O)", "Bader_charge_e": -1.27, "electron's_potential_energy_over_the_mean_at_O_eV": 0.35}, "trapped_electrons": {"of_the_highest_filled_level": "Zn with 3 O has 15% (and gains 0.45 e), In with 5 O has 13% (and gains 0.48 e), Zn with 3 O has 11% (and gains 0.26 e)", "closest_of_those_metals": "Zn–Zn at 2.71 Å, against 3.17 in the perfect film"}}, "search": "13 relaxations at neighbouring places, 12 NEBs and 12 saddles", "ionising": "It can give electrons to the conduction band. In r²SCAN the lowest such way found has its top 0.65 eV over the start. That is only an upper bound, and has no rate, since the band lies well over its true edge at this k-point. That way is lower than any hop that was found at this charge, so in r²SCAN it would probably ionise first.", "hops": [{"hop": "the vacancy moves", "saddles_on_the_way": 1, "film's_change": {"furthest_move": "O by 2.69 Å", "move_over_0.5_Å": "1 O and 1 Zn", "bonds_broken": "1 In–O and 1 Zn–O", "bonds_made": "1 In–O and 1 Zn–O"}, "saddle": {"its_unstable_mode_moves_most": "O", "moving_O's_metals": "Zn at 1.90 Å (3 O), Zn at 1.99 Å (4 O), Zn at 2.07 Å (4 O), In at 2.32 Å (5 O)", "atoms_within_3.5_Å_of_the_moving_O_xyz": "O 0.00 0.00 0.00; Zn -0.77 0.14 1.74; Zn -0.77 -1.67 -0.75; Zn 1.90 0.74 -0.35; In -0.97 1.88 -0.95; O 1.05 1.94 -1.67; O -0.33 1.84 2.56; O 0.61 -2.52 -1.83; Zn -3.27 0.17 -0.42; O -2.59 -1.42 -1.51; O 2.46 2.00 1.02; O -1.40 0.91 -2.88; O -0.56 -1.18 3.12; O -1.06 -3.26 0.41", "imaginary_wavenumber_cm⁻¹": 148}, "end": {"trapped_electrons": {"of_the_highest_filled_level": "Zn with 3 O has 15% (and gains 0.48 e), Zn with 3 O has 13% (and gains 0.45 e), Zn with 3 O has 5% (and gains 0.13 e)", "closest_of_those_metals": "Zn–Zn at 2.70 Å, against 3.00 in the perfect film"}, "metals_about_the_emptied_site": "InZn3"}, "end_over_the_start_eV": {"r²SCAN": 0.11, "HSE06": 0.21, "DD-PBE0": 0.23, "HISS": 0.27, "HSE06, relaxed": 0.2}, "barrier_eV": {"r²SCAN": 1.32, "HSE06": 1.57, "DD-PBE0": 1.66, "HISS": 1.79, "HSE06, relaxed": 1.57}, "barrier's_range_across_methods": {"eV": 0.48, "percent_of_their_mean": 30}, "zero-point_change_eV": -0.05, "rates": {"100 °C": {"prefactor_THz": 280.0, "log10_of_the_rate_per_second": {"HSE06": -6.7, "DD-PBE0": -7.9, "HISS": -9.8, "HSE06, relaxed": -6.8}, "range_in_decades": 3.0}, "250 °C": {"prefactor_THz": 240.0, "log10_of_the_rate_per_second": {"HSE06": -0.7, "DD-PBE0": -1.6, "HISS": -2.9, "HSE06, relaxed": -0.7}, "range_in_decades": 2.2}, "400 °C": {"prefactor_THz": 230.0, "log10_of_the_rate_per_second": {"HSE06": 2.6, "DD-PBE0": 2.0, "HISS": 0.9, "HSE06, relaxed": 2.6}, "range_in_decades": 1.7}}, "notes": ["At the saddle, in r²SCAN, the highest filled level lies over the conduction edge or within 0.3 eV of it, so in a larger cell the band may take its electrons.", "At the saddle, in r²SCAN, HSE06, DD-PBE0, HISS and relaxed HSE06, two electrons are unpaired, though the structure was found without spin.", "At the saddle, the program warns of gap_may_close in relaxed HSE06."]}]}], "note_on_the_runs": "A run of rough relaxations has up to four, with the time of all and the steps of the longest.", "run_times": ["rough r²SCAN relaxations of a search, in our DFT code, 7 runs (153 atoms): 136 to 404 s each on 8 vCPUs (AMD EPYC).", "rough r²SCAN bands, with their saddles and descents, in our DFT code, 39 runs (153 atoms): 97 to 1,150 s each on 8 vCPUs (AMD EPYC).", "r²SCAN saddle search and single point, in our DFT code, 5 runs (153 atoms): 242 to 845 s each on 8 vCPUs (AMD EPYC).", "single points in HSE06, DD-PBE0, HISS, with the search for lower states, in our DFT code, 8 runs (153 atoms): 34 to 130 s each on one H200.", "r²SCAN relaxation and single point, in our DFT code, 4 runs (153 atoms): 201 to 272 s each on 8 vCPUs (AMD EPYC).", "HSE06 relaxation and single point, in our DFT code, 4 runs (153 atoms): 18 to 23 s each on one H200.", "the whole cell's rough r²SCAN force constants, by finite differences, in our DFT code, 6 runs (153 atoms): 128 to 167 s each on one H200.", "HSE06 saddle search and single point, in our DFT code, 3 runs (153 atoms): 27 to 99 s each on one H200."]}